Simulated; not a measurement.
{"material": "P6₃/mmc Pm(0001) on P-3m1 SrMg₂Sb₂(0001)", "family": "metals on semiconductors and insulators", "design": {"substrate": "SrMg2Sb2", "film": "Pm", "fit": 1}, "method": "One abrupt interface between two stoichiometric slabs in vacuum, at 0 K, with the film strained to the substrate. Indices are on the axes of each space group's standard setting. Each crystal was relaxed beforehand in r²SCAN+rVV10 in VASP. The learned potential PET-MAD ranked its faces and endings, and with D3 chose the arrangement, and but for magnetic metals and some other magnets set the film's thinning and inner displacements and each slab's far face, which DFT holds as they are. r²SCAN+rVV10 in our DFT code (PAW, 480 eV, dipole correction) relaxed up to 6 Å on each side of the interface, and the same atoms of each slab alone, for up to three pairs of endings. The values are those of the pair with the highest work of separation less the cost of its two cuts, which is the potential's less what the bare slabs gain in DFT. Band edges are those of the unstrained bulk crystals in HSE06, plus any spin–orbit shift from r²SCAN in VASP, lined up by the atoms' potentials in each slab's middle, and followed to the interface along any field there.", "check_against_measurements": {"summary": "The barriers were compared with published measurements on 249 pairs, whatever face was measured and with a pair's two barriers related by its measured gap, and were 0.45 eV off for electrons and 0.53 for holes (root mean square), with the largest misses on wide gaps. Their differences between two substrates under one metal beat predicting none, though for electrons only narrowly without the gaps of over 5 eV, but those between two metals on one substrate didn't: they were 0.44 eV off against 0.38, though 70% of those measured at 0.2 eV or more had the right sign. The works were compared with those of 62 pairs, mostly from liquid drops on ceramics or glass and then raised by 28% (the median by which the solid metals' calculated surface energies exceed their liquids' measured surface tensions), and were 0.76 J/m² too high on average, most of all on nitrides, SiC and diamond, and their differences were worse than predicting none (1.04 against 0.54 J/m²). The dipole is unchecked. Where two metals' barriers were calculated to differ by 0.65 eV or more, the measured difference was typically a third of that, so a ranking of metals is the calculation's, and may not hold in real contacts. The 25 electron barriers that were calculated at 0.6 eV or less, with 1.5 eV or more for holes, were 0.5 eV too low on average. About a fifth of the library was added after this comparison: most of its magnets, ordered alloys and semimetals, every crystal of over 24 atoms, and those with Pr, Nd or a noble gas. Eleven electron barriers with those metals, seven of them Cr's, were then 0.77 eV off, or 0.43 without Cr on BN, which was 2.2 eV too low. Three more were stopped unfinished.", "properties": {"electron barrier": {"bar": "missed, with an error in a change of substrate of 0.63 eV, against a bar of 0.40 and 1.31 for predicting no change", "least_change_taken_as_resolved": "0.65 eV"}, "hole barrier": {"bar": "missed, with an error in a change of substrate of 0.80 eV, against a bar of 0.40 and 1.71 for predicting no change", "least_change_taken_as_resolved": "0.8 eV"}}, "failed": {"a barrier's change between two metals on one substrate": "an error of 0.44 eV, against a bar of 0.40 and 0.38 for predicting no change", "work of separation": "an error in a change of 1.04 J/m², against a bar of 0.45 and 0.54 for predicting no change"}}, "known_limit": "Against measurements of liquid metals on crystals with a gap, this method's works of separation did worse than predicting no change. They are those of ideal, clean faces, and can be many times the measured ones, above all on diamond, SiC and nitrides.", "warnings": ["The 4f electrons of Pm are held in the core, as for a trivalent atom, by pslibrary's PAW files with an added f projector that was set by agreement with VASP.", "Nothing tests whether the two crystals would react, or whether this interface could be grown. Other faces, endings or oxygen contents can give very different values."], "caution": "Some of these results are doubtful; see the notes after them.", "substrate": {"formula": "SrMg2Sb2", "space_group": "P-3m1", "lattice_lengths_A": [4.714, 4.714, 7.824], "face": "(0001)", "cells_in_the_ending": 1, "outer_planes_before_relaxing": "Mg, Sb at 0.9 Å, Sr at 2.9 Å", "hse06_gap_eV": 1.29, "r2scan_rvv10_gap_without_spin_orbit_coupling_eV": 1.3, "spin_orbit_coupling_included": true, "bare_ionisation_energy_eV": 4.08, "bare_electron_affinity_eV": 2.78}, "film": {"formula": "Pm", "space_group": "P6_3/mmc", "lattice_lengths_A": [3.66, 3.66, 11.747], "face": "(0001)", "cells_in_the_ending": 1, "outer_planes_before_relaxing": "Pm, Pm at 2.9 Å", "note": "The lattice lengths are the unstrained crystal's, and the bare levels the strained film's.", "bare_work_function_eV": 3.41}, "fit": "7 cells of Pm(0001) on 4 of SrMg₂Sb₂(0001), with [1-540] along [11-20], in 77.0 Å² and 88 atoms; the film is strained by −2.7% and −2.7% in the plane and +3.9% along its normal", "values": {"electron_barrier_eV": 0.38, "hole_barrier_eV": 0.91, "work_of_separation_J_per_m2": 1.49, "shortest_distance_across_A": 3.11, "interface_dipole_eV": 0.24}, "standard_errors": {}, "definitions": {"electron_barrier_eV": "The substrate's conduction edge less the Fermi level.", "hole_barrier_eV": "The Fermi level less the substrate's valence edge.", "work_of_separation_J_per_m2": "The energy to part the interface into two relaxed slabs, with the film still strained.", "shortest_distance_across_A": "The shortest distance between an atom of the substrate and one of the film.", "interface_dipole_eV": "How far joining raises the film's levels against the substrate's, from where a common vacuum level puts them."}, "search": ["the learned potential PET-MAD, with D3's dispersion, relaxed 32 placings, and has a work of separation of 1.44 J/m² for this one", "SrMg₂Sb₂ ends, before relaxing and in one cell of its face, in Mg, Sb at 0.9 Å, Sr at 2.9 Å", "Pm ends, before relaxing and in one cell of its face, in Pm, Pm at 2.9 Å", "the potential has no spin, and was given La in place of Pm"], "other_endings": [], "bonding": "shortest distance across 3.11 Å (Pm–Mg, the film's atom first); contacts within 1.17 times their covalent radii and 0.7 Å of both atoms' shortest: Pm–Mg 19.5 per nm² at 3.11–3.75 Å, Pm–Sb 7.8 per nm² at 3.22–3.46 Å", "structure": {"cell_A": [[9.427, 0.0, 0.0], [-4.714, 8.164, 0.0], [0.0, 0.0, 46.08]], "symbols": "Mg Sb Sr Sb Mg Mg Sb Sr Sb Mg Mg Sb Sr Sb Mg Mg Sb Sr Sb Mg Mg Sb Sr Sb Mg Mg Sb Sr Sb Mg Mg Sb Sr Sb Mg Mg Sb Sr Sb Mg Mg Sb Sr Sb Mg Mg Sb Sr Sb Mg Mg Sb Sr Sb Mg Mg Sb Sr Sb Mg Pm Pm Pm Pm Pm Pm Pm Pm Pm Pm Pm Pm Pm Pm Pm Pm Pm Pm Pm Pm Pm Pm Pm Pm Pm Pm Pm Pm", "substrate_atoms": 60, "positions_from_the_learned_potential_A": [[2.35, 1.36, 6.66], [-0.0, 2.72, 7.22], [0.0, 0.0, 9.32], [2.36, 1.36, 11.31], [-0.0, 2.72, 12.21], [2.36, 1.36, 14.22], [-0.0, 2.72, 15.11], [0.0, 0.0, 17.13], [2.36, 1.36, 19.14], [-0.0, 2.72, 20.04], [2.36, 1.36, 22.04], [-0.0, 2.72, 22.94], [0.02, 0.01, 24.89], [2.37, 1.11, 27.1], [0.13, 2.8, 27.66], [-0.0, 5.45, 6.66], [-2.36, 6.81, 7.22], [-2.35, 4.08, 9.32], [-0.0, 5.44, 11.31], [-2.36, 6.8, 12.21], [-0.0, 5.44, 14.22], [-2.36, 6.8, 15.11], [-2.36, 4.08, 17.13], [-0.0, 5.44, 19.14], [-2.36, 6.8, 20.04], [-0.0, 5.44, 22.04], [-2.36, 6.8, 22.94], [7.06, 4.08, 24.88], [-0.06, 5.48, 26.86], [-2.36, 6.36, 28.3], [7.07, 1.36, 6.66], [4.71, 2.72, 7.22], [4.72, 0.0, 9.32], [7.07, 1.36, 11.31], [4.71, 2.72, 12.21], [7.07, 1.36, 14.22], [4.71, 2.72, 15.11], [4.71, -0.0, 17.13], [7.07, 1.36, 19.14], [4.71, 2.72, 20.04], [7.07, 1.36, 22.04], [4.71, 2.72, 22.94], [4.7, 0.01, 24.9], [7.06, 1.37, 27.09], [4.6, 2.82, 27.72], [4.71, 5.45, 6.66], [2.35, 6.81, 7.22], [2.36, 4.08, 9.32], [4.71, 5.44, 11.31], [2.36, 6.8, 12.21], [4.71, 5.44, 14.22], [2.36, 6.8, 15.11], [2.36, 4.08, 17.13], [4.71, 5.44, 19.14], [2.36, 6.8, 20.04], [4.71, 5.44, 22.04], [2.36, 6.8, 22.94], [2.36, 4.05, 24.88], [4.75, 5.51, 26.87], [2.33, 6.67, 27.61], [-0.51, 5.83, 39.42], [0.83, 7.39, 36.4], [3.83, 0.07, 33.64], [4.91, 0.15, 29.64], [1.51, 0.0, 39.42], [2.85, 1.56, 36.4], [0.64, 1.95, 33.0], [2.36, 2.11, 30.36], [5.55, 4.67, 39.42], [-2.53, 6.22, 36.4], [4.71, 6.76, 33.66], [-2.41, 6.53, 31.62], [-1.18, 2.33, 39.42], [0.16, 3.89, 36.4], [-1.91, 4.08, 33.57], [0.49, 5.11, 30.22], [2.86, 7.0, 39.42], [8.91, 0.39, 36.4], [6.99, 0.32, 32.75], [9.19, 0.1, 29.54], [2.18, 3.5, 39.42], [3.53, 5.06, 36.4], [1.32, 5.35, 33.15], [4.15, 5.15, 30.22], [4.88, 1.17, 39.42], [6.22, 2.72, 36.4], [4.36, 3.14, 33.04], [7.16, 2.96, 30.23]], "relaxed_positions_A": [[2.35, 1.36, 6.66], [-0.0, 2.72, 7.22], [0.0, 0.0, 9.32], [2.36, 1.36, 11.31], [0.0, 2.72, 12.21], [2.36, 1.36, 14.22], [0.0, 2.72, 15.11], [0.0, 0.0, 17.13], [2.36, 1.36, 19.14], [0.0, 2.72, 20.04], [2.36, 1.36, 22.04], [0.0, 2.72, 22.94], [0.0, -0.01, 24.94], [2.35, 1.27, 26.96], [0.09, 2.78, 27.72], [-0.0, 5.45, 6.66], [-2.36, 6.81, 7.22], [-2.35, 4.08, 9.32], [0.0, 5.44, 11.31], [-2.36, 6.8, 12.21], [0.0, 5.44, 14.22], [-2.36, 6.8, 15.11], [-2.36, 4.08, 17.13], [0.0, 5.44, 19.14], [-2.36, 6.8, 20.04], [0.0, 5.44, 22.04], [-2.36, 6.8, 22.94], [7.06, 4.09, 24.95], [-0.06, 5.47, 26.95], [-2.29, 6.78, 28.24], [7.07, 1.36, 6.66], [4.71, 2.72, 7.22], [4.72, 0.0, 9.32], [7.07, 1.36, 11.31], [4.71, 2.72, 12.21], [7.07, 1.36, 14.22], [4.71, 2.72, 15.11], [4.71, 0.0, 17.13], [7.07, 1.36, 19.14], [4.71, 2.72, 20.04], [7.07, 1.36, 22.04], [4.71, 2.72, 22.94], [4.71, -0.01, 24.94], [7.05, 1.35, 27.17], [4.6, 2.79, 27.76], [4.71, 5.45, 6.66], [2.35, 6.81, 7.22], [2.36, 4.08, 9.32], [4.71, 5.44, 11.31], [2.36, 6.8, 12.21], [4.71, 5.44, 14.22], [2.36, 6.8, 15.11], [2.36, 4.08, 17.13], [4.71, 5.44, 19.14], [2.36, 6.8, 20.04], [4.71, 5.44, 22.04], [2.36, 6.8, 22.94], [2.36, 4.08, 24.93], [4.79, 5.5, 27.03], [2.34, 6.67, 27.71], [-0.07, 5.8, 39.36], [1.27, 7.36, 36.34], [3.99, -0.21, 33.54], [5.33, 0.25, 29.96], [1.95, -0.03, 39.36], [3.29, 1.52, 36.34], [1.07, 1.92, 33.32], [2.39, 1.96, 30.11], [5.99, 4.63, 39.36], [-2.1, 6.19, 36.34], [5.01, 6.62, 33.58], [-2.34, 6.62, 31.35], [-0.75, 2.3, 39.36], [0.6, 3.86, 36.34], [-1.5, 4.21, 33.49], [0.52, 5.02, 30.15], [3.29, 6.97, 39.36], [9.35, 0.36, 36.34], [7.22, 0.72, 33.07], [8.99, 0.28, 29.81], [2.62, 3.47, 39.36], [3.96, 5.02, 36.34], [1.79, 5.46, 33.43], [4.02, 5.17, 30.21], [5.31, 1.13, 39.36], [6.66, 2.69, 36.34], [4.59, 3.09, 33.08], [7.05, 3.2, 30.09]], "largest_force_eV_per_A": 0.079}, "notes_on_the_results": {"warnings": ["The joined cell has rearranged, moving an atom of Pm in Pm by 1.3 Å, and another search could end elsewhere."]}, "run_times": ["structure search with the learned potential PET-MAD and D3 (88 atoms): 147 s on 16 vCPUs (AMD EPYC).", "r²SCAN+rVV10 potentials and edges of a bulk crystal in our DFT code (5 atoms): 6 s on 16 vCPUs (AMD EPYC).", "HSE06 band edges of a bulk crystal in our DFT code (5 atoms): 12 s on 16 vCPUs (AMD EPYC).", "r²SCAN+rVV10 relaxation of a slab in our DFT code, 4 runs (28 to 88 atoms): 33 to 1,630 s each on 16 vCPUs (Intel Xeon).", "r²SCAN+rVV10 single point of a slab in our DFT code, 3 runs (28 to 88 atoms): 51 to 211 s each on 16 vCPUs (AMD EPYC, Intel Xeon)."]}